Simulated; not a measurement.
{"formula": "Ni3Au5", "space_group": "Cmmm", "property": "plasma frequency and Fermi velocity", "method": {"name": "r²SCAN", "program": "The DFT code and BoltzTraP2 26.3.1", "known_error": "In our tests on 28 metals, its plasma frequencies missed the measured ones by 13% in the median and were mostly too high, most of all in the magnets Fe and FeSn, at 1.7 and 2.6 times the measured."}, "notes": ["BoltzTraP2 interpolated the bands from 5067 irreducible k-points. The sums over the Fermi surface are at 300 K, without spin–orbit coupling, averaged over magnetic domains. The plasma frequency is Drude's, unscreened. All electrons are taken to have one mean free path λ, which isn't calculated. Correlations that make electrons heavier are left out.", "These are the figures of the magnetic order that is given, and can change much with that order.", "The remaining notes are on the crystal's structure and ground state.", "r²SCAN can give a metal moments that are too large, or that the real one lacks, and can choose the wrong order."], "caution": "The crystal's structure or ground state is in some doubt; see the notes after the results.", "structure": {"cell": {"a": 7.452, "b": 8.089, "c": 3.984}, "sites": [["Ni", "2a", 0, 0, 0], ["Ni", "4j", 0, 0.2536, 0.5], ["Au", "2b", 0.5, 0, 0], ["Au", "4e", 0.25, 0.25, 0], ["Au", "4h", 0.2266, 0, 0.5]], "relaxed_in": "r²SCAN", "starting_structure": "a guess, made by putting other elements into a known structure and scaling its cell"}, "values": {"plasma_frequency_eV": 3.55, "rms_fermi_velocity_1e5_m_per_s": 3.36, "resistivity_times_mean_free_path_1e-16_ohm_m2": 14.6, "lowest_plasma_frequency_eV": 3.26, "highest_plasma_frequency_eV": 3.93, "resistivity_times_mean_free_path_along_best_axis_1e-16_ohm_m2": 12.5, "resistivity_times_mean_free_path_along_worst_axis_1e-16_ohm_m2": 16.3}, "ground_state": {"method": "r²SCAN", "program": "dft", "energy_above_hull_meV_per_atom": 129, "magnetic_order": "antiferromagnetic"}, "notes_on_the_results": {"notes": ["The plasma frequency is 3.93 eV along b, 3.43 along c and 3.26 along a, with a root mean square of 3.55. On their own k-mesh, these sums have 0.64 states per eV and atom at the Fermi level.", "The resistivity times λ is 12.5 × 10⁻¹⁶ Ω m² along b, 15.7 along c and 16.3 along a, with a harmonic mean of 14.6.", "The remaining notes are on the crystal's structure and ground state.", "In its magnetic order, a distortion strains the crystal by up to 1.0% and shifts atoms by up to 0.01 Å, which is averaged out in the structure that is given."]}, "run_times": {"this_property": ["r²SCAN single point with band energies, 29 runs (16 atoms, 400 k-points, spin-polarised): from 80 s (bands at 88 k-points) to 2.4 min (bands at 320 k-points) on 16 vCPUs (AMD EPYC), summing to 53 min.", "BoltzTraP2, band interpolation and Boltzmann transport, 4 runs (16 atoms, 26 bands): from 11 s (88 irreducible k-points) to 29 s (1,814 irreducible k-points) on 4 vCPUs (AMD EPYC), summing to 66 s.", "BoltzTraP2, band interpolation and Boltzmann transport (16 atoms, 26 bands, 5,067 irreducible k-points): 82 s on 32 vCPUs (AMD EPYC).", "Together these used 15 vCPU-hours."]}}